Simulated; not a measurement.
{"material": "Fm-3m GeTe(110) on I4₁/amd ZrSiO₄(100)", "family": "junctions of semiconductors and insulators", "design": {"substrate": "ZrSiO4", "film": "GeTe Fm-3m", "fit": 1}, "method": "One abrupt interface between two stoichiometric slabs in vacuum, at 0 K, with the film strained to the substrate. Indices are on the axes of each space group's standard setting. Each crystal was relaxed beforehand in r²SCAN+rVV10 in VASP. The learned potential PET-MAD ranked its faces and endings, and with D3 chose the arrangement, and but for magnetic metals and some other magnets set the film's thinning and inner displacements and each slab's far face, which DFT holds as they are. r²SCAN+rVV10 in our DFT code (PAW, 480 eV, dipole correction) relaxed up to 6 Å on each side of the interface, and the same atoms of each slab alone, for up to three pairs of endings. The values are those of the pair with the highest work of separation less the cost of its two cuts, which is the potential's less what the bare slabs gain in DFT. Band edges are those of the unstrained bulk crystals in HSE06, plus any spin–orbit shift from r²SCAN in VASP, lined up by the atoms' potentials in each slab's middle, and followed to the interface along any field there.", "check_against_measurements": {"summary": "The valence offsets were compared with published measurements on 103 pairs, whatever face was measured, and the conduction offsets on 40, many of them derived from measured gaps. They were 0.91 and 0.93 eV off (root mean square). Half of the valence offsets were within 0.38 eV, but 19 missed by over 1 eV, and the worst by 3.9 eV. Sorted afterwards, those with a face that is said to be made neutral by a partly filled plane, or with a warning of a field, did no better than predicting no change, and those with a gap of over 6 eV were about 1.2 eV off. The work and the dipole are unchecked. About a fifth of the library was added after this comparison: most of its magnets, ordered alloys and semimetals, every crystal of over 24 atoms, and those with Pr, Nd or a noble gas.", "properties": {"valence offset": {"bar": "missed, with a mean error in a change of 0.92 eV, against a bar of 0.35 and 1.76 for predicting no change", "least_change_taken_as_resolved": "0.95 eV"}, "conduction offset": {"bar": "missed, with a mean error in a change of 0.70 eV, against a bar of 0.35 and 1.42 for predicting no change", "least_change_taken_as_resolved": "0.95 eV"}}}, "known_limit": "Our DFT code often warns that a k-mesh, which is shifted off Γ, lacks the crystal's symmetry. For 107 bulk crystals with that warning, the HSE06 gaps were within 0.1 eV of VASP's. Its effect on the slabs is untested.", "warnings": ["Spin–orbit coupling may close or invert GeTe's gap, which these edges don't allow for, so they may be out by a few tenths of an eV.", "Nothing tests how far the two crystals would react in time, or whether this interface could be grown. Other faces, endings or oxygen contents can give very different values."], "substrate": {"formula": "ZrSiO4", "space_group": "I4_1/amd", "lattice_lengths_A": [6.605, 6.605, 5.99], "face": "(100)", "cells_in_the_ending": 1, "outer_planes_before_relaxing": "O₂, Zr₂Si₂O₄ at 1.2 Å, O₂ at 2.4 Å", "on_the_relaxed_bare_face": "each element's outermost atom lies at a depth of 0.0 Å for O, 1.1 Å for Si and 1.2 Å for Zr", "hse06_gap_eV": 6.49, "r2scan_rvv10_gap_without_spin_orbit_coupling_eV": 5.27, "spin_orbit_coupling_included": true, "bare_ionisation_energy_eV": 9.01, "bare_electron_affinity_eV": 2.52}, "film": {"formula": "GeTe", "space_group": "Fm-3m", "lattice_lengths_A": [5.945, 5.945, 5.945], "face": "(110)", "cells_in_the_ending": 1, "outer_planes_before_relaxing": "GeTe, GeTe at 2.1 Å", "on_the_relaxed_bare_face": "each element's outermost atom lies at a depth of 0.0 Å for Te and 0.3 Å for Ge", "note": "The lattice lengths are the unstrained crystal's, and the bare levels the strained film's.", "hse06_gap_eV": 0.28, "r2scan_rvv10_gap_without_spin_orbit_coupling_eV": 0.12, "spin_orbit_coupling_included": true, "bare_ionisation_energy_eV": 4.62, "bare_electron_affinity_eV": 4.34}, "fit": "3 cells of GeTe(110) on 2 of ZrSiO₄(100), with [001] along [001], in 79.1 Å² and 210 atoms; the film is strained by +4.8% and +0.8% in the plane and −2.0% along its normal", "values": {"valence_offset_eV": 4.52, "conduction_offset_eV": -1.69, "work_of_separation_J_per_m2": 0.7, "shortest_distance_across_A": 2.03, "interface_dipole_eV": 0.13, "alignment": "straddling (type I), with the lower conduction edge in GeTe and the higher valence edge in GeTe"}, "standard_errors": {}, "definitions": {"valence_offset_eV": "The film's valence edge less the substrate's.", "conduction_offset_eV": "The film's conduction edge less the substrate's.", "work_of_separation_J_per_m2": "The energy to part the interface into two relaxed slabs, with the film still strained.", "shortest_distance_across_A": "The shortest distance between an atom of the substrate and one of the film.", "interface_dipole_eV": "How far joining raises the film's levels against the substrate's, from where a common vacuum level puts them."}, "search": ["the learned potential PET-MAD, with D3's dispersion, relaxed 32 placings, and has a work of separation of 0.80 J/m² for this one", "ZrSiO₄ ends, before relaxing and in one cell of its face, in O₂, Zr₂Si₂O₄ at 1.2 Å, O₂ at 2.4 Å", "GeTe ends, before relaxing and in one cell of its face, in GeTe, GeTe at 2.1 Å"], "other_endings": [], "bonding": "shortest distance across 2.03 Å (Ge–O, the film's atom first); contacts within 1.17 times their covalent radii and 0.7 Å of both atoms' shortest: Ge–O 2.5 per nm² at 2.03–2.06 Å, Te–Zr 5.1 per nm² at 3.15–3.53 Å", "structure": {"cell_A": [[5.99, 0.0, 0.0], [0.0, 13.211, 0.0], [0.0, 0.0, 56.0]], "symbols": "O O Zr Zr Si Si O O O O O O O O Zr Zr Si Si O O O O O O O O Zr Zr Si Si O O O O O O O O Zr Zr Si Si O O O O O O O O Zr Zr Si Si O O O O O O O O Zr Zr Si Si O O O O O O O O Zr Zr Si Si O O O O O O O O Zr Zr Si Si O O O O O O O O Zr Zr Si Si O O O O O O O O Zr Zr Si Si O O O O O O O O Zr Zr Si Si O O O O O O O O Zr Zr Si Si O O O O O O Ge Te Ge Te Ge Te Ge Te Ge Te Ge Te Ge Te Ge Te Ge Te Ge Te Ge Te Ge Te Ge Te Ge Te Ge Te Ge Te Ge Te Ge Te Ge Te Ge Te Ge Te Ge Te Ge Te Ge Te Ge Te Ge Te Ge Te Ge Te Ge Te Ge Te Ge Te Ge Te Ge Te", "substrate_atoms": 144, "positions_from_the_learned_potential_A": [[4.75, 3.3, 7.3], [5.73, 13.21, 7.3], [1.43, 13.21, 8.52], [3.07, 3.3, 8.52], [5.96, 3.3, 8.36], [4.52, 13.21, 8.36], [1.11, 2.11, 8.34], [3.39, 1.19, 8.34], [1.11, 4.49, 8.34], [3.39, 5.41, 8.34], [5.5, 13.21, 9.7], [4.98, 3.3, 9.7], [1.9, 13.21, 10.55], [2.59, 3.3, 10.55], [4.51, 3.3, 11.77], [5.97, 13.21, 11.77], [2.99, 13.21, 11.77], [1.51, 3.3, 11.77], [4.06, 5.38, 11.78], [0.44, 4.52, 11.78], [4.06, 1.22, 11.77], [0.44, 2.08, 11.77], [2.57, 3.3, 12.99], [1.92, 0.0, 12.99], [4.92, 3.3, 13.86], [5.57, 0.0, 13.86], [1.5, 0.0, 15.07], [2.99, 3.3, 15.07], [0.0, 3.3, 15.07], [4.49, 0.0, 15.07], [1.07, 2.08, 15.07], [3.42, 1.22, 15.07], [1.07, 4.52, 15.07], [3.42, 5.39, 15.07], [5.57, 0.0, 16.29], [4.92, 3.3, 16.29], [1.92, 0.0, 17.16], [2.57, 3.3, 17.16], [4.49, 3.3, 18.38], [0.0, 0.0, 18.38], [2.99, 0.0, 18.38], [1.5, 3.3, 18.38], [4.07, 5.39, 18.38], [0.42, 4.52, 18.38], [4.07, 1.22, 18.38], [0.42, 2.08, 18.38], [2.57, 3.3, 19.59], [1.92, 0.0, 19.59], [4.92, 3.3, 20.46], [5.57, 0.0, 20.46], [1.5, 0.0, 21.64], [2.99, 3.29, 21.64], [5.99, 3.3, 21.67], [4.49, 13.21, 21.67], [1.07, 2.08, 21.68], [3.42, 1.21, 21.68], [1.06, 4.53, 21.71], [3.43, 5.39, 21.7], [5.56, 0.02, 22.91], [4.9, 3.27, 22.89], [1.92, 0.0, 23.77], [2.58, 3.22, 23.75], [4.48, 3.33, 24.92], [0.0, 0.01, 24.96], [3.0, 13.21, 24.98], [1.49, 3.32, 24.94], [4.07, 5.41, 24.83], [0.42, 4.52, 24.75], [4.05, 1.24, 25.03], [0.4, 2.12, 25.07], [2.53, 3.5, 26.18], [1.89, 6.41, 26.19], [4.75, 9.91, 7.3], [5.73, 6.6, 7.3], [1.43, 6.6, 8.52], [3.07, 9.91, 8.52], [5.96, 9.91, 8.36], [4.52, 6.6, 8.36], [1.11, 8.72, 8.34], [3.39, 7.79, 8.34], [1.11, 11.1, 8.34], [3.39, 12.02, 8.34], [5.5, 6.6, 9.7], [4.98, 9.91, 9.7], [1.9, 6.6, 10.55], [2.59, 9.91, 10.55], [4.51, 9.91, 11.77], [5.97, 6.61, 11.77], [2.99, 6.6, 11.77], [1.51, 9.91, 11.77], [4.06, 11.99, 11.78], [0.44, 11.13, 11.78], [4.06, 7.83, 11.77], [0.44, 8.69, 11.77], [2.57, 9.91, 12.99], [1.92, 6.61, 12.99], [4.92, 9.91, 13.86], [5.57, 6.61, 13.86], [1.5, 6.61, 15.07], [2.99, 9.91, 15.07], [0.0, 9.91, 15.07], [4.49, 6.61, 15.07], [1.07, 8.69, 15.07], [3.42, 7.82, 15.07], [1.07, 11.13, 15.07], [3.42, 11.99, 15.07], [5.57, 6.61, 16.29], [4.92, 9.91, 16.29], [1.92, 6.61, 17.16], [2.57, 9.91, 17.16], [4.49, 9.91, 18.38], [0.0, 6.61, 18.38], [2.99, 6.61, 18.38], [1.5, 9.91, 18.38], [4.07, 11.99, 18.38], [0.42, 11.13, 18.38], [4.07, 7.82, 18.38], [0.42, 8.69, 18.38], [2.57, 9.91, 19.59], [1.92, 6.61, 19.59], [4.92, 9.91, 20.46], [5.57, 6.61, 20.46], [1.5, 6.61, 21.63], [2.99, 9.91, 21.64], [5.99, 9.91, 21.67], [4.49, 6.61, 21.66], [1.07, 8.7, 21.68], [3.42, 7.83, 21.67], [1.06, 11.13, 21.71], [3.43, 11.99, 21.7], [5.57, 6.65, 22.89], [4.92, 9.89, 22.91], [1.92, 6.69, 23.75], [2.58, 9.91, 23.78], [4.48, 9.89, 24.95], [0.0, 6.58, 24.89], [2.98, 6.59, 24.98], [1.49, 9.91, 24.98], [4.09, 12.0, 25.0], [0.39, 11.11, 25.01], [4.07, 7.8, 25.1], [0.44, 8.67, 24.96], [2.57, 9.97, 26.19], [1.9, 13.17, 26.18], [2.13, 9.31, 48.42], [5.43, 9.3, 48.7], [5.26, 11.64, 46.84], [2.4, 11.46, 46.64], [2.13, 9.55, 44.4], [5.39, 9.31, 44.48], [5.26, 11.81, 42.42], [2.37, 11.54, 42.43], [2.26, 9.61, 40.36], [5.36, 9.34, 40.37], [5.26, 11.81, 38.31], [2.37, 11.54, 38.31], [2.26, 9.61, 36.25], [5.36, 9.34, 36.25], [5.26, 11.81, 34.19], [2.37, 11.54, 34.19], [2.16, 9.4, 32.08], [5.36, 9.26, 32.07], [5.22, 11.61, 29.9], [2.37, 11.45, 29.91], [2.27, 9.33, 28.07], [5.39, 9.38, 27.98], [2.13, 0.5, 48.42], [5.43, 0.49, 48.7], [5.26, 2.83, 46.84], [2.4, 2.66, 46.64], [2.13, 0.74, 44.4], [5.39, 0.5, 44.48], [5.26, 3.01, 42.42], [2.37, 2.73, 42.43], [2.26, 0.8, 40.36], [5.36, 0.53, 40.37], [5.26, 3.01, 38.31], [2.37, 2.73, 38.31], [2.26, 0.8, 36.25], [5.36, 0.53, 36.25], [5.26, 3.01, 34.19], [2.37, 2.73, 34.19], [2.21, 0.83, 32.1], [5.39, 0.52, 32.1], [5.18, 2.93, 30.02], [2.39, 2.84, 30.1], [2.03, 0.49, 28.12], [5.29, 0.43, 28.01], [2.13, 4.9, 48.42], [5.43, 4.9, 48.7], [5.26, 7.23, 46.84], [2.4, 7.06, 46.64], [2.13, 5.15, 44.4], [5.39, 4.91, 44.48], [5.26, 7.41, 42.42], [2.37, 7.13, 42.43], [2.26, 5.21, 40.36], [5.36, 4.93, 40.37], [5.26, 7.41, 38.31], [2.37, 7.13, 38.31], [2.26, 5.21, 36.25], [5.36, 4.93, 36.25], [5.26, 7.41, 34.19], [2.37, 7.13, 34.19], [2.22, 5.1, 32.05], [5.38, 4.92, 32.1], [5.16, 7.3, 30.01], [2.38, 7.05, 30.09], [2.17, 4.9, 27.67], [5.3, 4.69, 27.74]], "relaxed_positions_A": [[4.75, 3.3, 7.3], [5.73, 13.21, 7.3], [1.43, 13.21, 8.52], [3.07, 3.3, 8.52], [5.96, 3.3, 8.36], [4.52, 13.21, 8.36], [1.11, 2.11, 8.34], [3.39, 1.19, 8.34], [1.11, 4.49, 8.34], [3.39, 5.41, 8.34], [5.5, 13.21, 9.7], [4.98, 3.3, 9.7], [1.9, 13.21, 10.55], [2.59, 3.3, 10.55], [4.51, 3.3, 11.77], [5.97, 13.21, 11.77], [2.99, 13.21, 11.77], [1.51, 3.3, 11.77], [4.06, 5.38, 11.78], [0.44, 4.52, 11.78], [4.06, 1.22, 11.77], [0.44, 2.08, 11.77], [2.57, 3.3, 12.99], [1.92, 0.0, 12.99], [4.92, 3.3, 13.86], [5.57, 0.0, 13.86], [1.5, 0.0, 15.07], [2.99, 3.3, 15.07], [0.0, 3.3, 15.07], [4.49, 0.0, 15.07], [1.07, 2.08, 15.07], [3.42, 1.22, 15.07], [1.07, 4.52, 15.07], [3.42, 5.39, 15.07], [5.57, 0.0, 16.29], [4.92, 3.3, 16.29], [1.92, 0.0, 17.16], [2.57, 3.3, 17.16], [4.49, 3.3, 18.38], [0.0, 0.0, 18.38], [2.99, 0.0, 18.38], [1.5, 3.3, 18.38], [4.07, 5.39, 18.38], [0.42, 4.52, 18.38], [4.07, 1.22, 18.38], [0.42, 2.08, 18.38], [2.57, 3.3, 19.59], [1.92, 0.0, 19.59], [4.92, 3.3, 20.46], [5.57, 0.0, 20.46], [1.5, 0.0, 21.68], [2.99, 3.3, 21.68], [5.98, 3.3, 21.69], [4.49, 13.21, 21.68], [1.06, 2.08, 21.68], [3.42, 1.21, 21.67], [1.07, 4.52, 21.68], [3.43, 5.39, 21.68], [5.57, -0.0, 22.9], [4.9, 3.29, 22.9], [1.93, -0.02, 23.76], [2.55, 3.25, 23.73], [4.45, 3.32, 24.98], [0.01, 0.01, 24.98], [3.0, 13.2, 24.98], [1.53, 3.29, 25.01], [4.07, 5.4, 24.92], [0.45, 4.51, 24.88], [4.09, 1.2, 24.96], [0.4, 2.11, 25.08], [2.67, 3.31, 26.15], [1.83, 6.56, 26.18], [4.75, 9.91, 7.3], [5.73, 6.6, 7.3], [1.43, 6.6, 8.52], [3.07, 9.91, 8.52], [5.96, 9.91, 8.36], [4.52, 6.6, 8.36], [1.11, 8.72, 8.34], [3.39, 7.79, 8.34], [1.11, 11.1, 8.34], [3.39, 12.02, 8.34], [5.5, 6.6, 9.7], [4.98, 9.91, 9.7], [1.9, 6.6, 10.55], [2.59, 9.91, 10.55], [4.51, 9.91, 11.77], [5.97, 6.61, 11.77], [2.99, 6.6, 11.77], [1.51, 9.91, 11.77], [4.06, 11.99, 11.78], [0.44, 11.13, 11.78], [4.06, 7.83, 11.77], [0.44, 8.69, 11.77], [2.57, 9.91, 12.99], [1.92, 6.61, 12.99], [4.92, 9.91, 13.86], [5.57, 6.61, 13.86], [1.5, 6.61, 15.07], [2.99, 9.91, 15.07], [0.0, 9.91, 15.07], [4.49, 6.61, 15.07], [1.07, 8.69, 15.07], [3.42, 7.82, 15.07], [1.07, 11.13, 15.07], [3.42, 11.99, 15.07], [5.57, 6.61, 16.29], [4.92, 9.91, 16.29], [1.92, 6.61, 17.16], [2.57, 9.91, 17.16], [4.49, 9.91, 18.38], [0.0, 6.61, 18.38], [2.99, 6.61, 18.38], [1.5, 9.91, 18.38], [4.07, 11.99, 18.38], [0.42, 11.13, 18.38], [4.07, 7.82, 18.38], [0.42, 8.69, 18.38], [2.57, 9.91, 19.59], [1.92, 6.61, 19.59], [4.92, 9.91, 20.46], [5.57, 6.61, 20.46], [1.51, 6.6, 21.68], [2.99, 9.91, 21.68], [5.99, 9.9, 21.68], [4.5, 6.61, 21.68], [1.08, 8.69, 21.67], [3.43, 7.83, 21.68], [1.07, 11.13, 21.69], [3.43, 11.99, 21.68], [5.58, 6.62, 22.89], [4.91, 9.9, 22.9], [1.95, 6.65, 23.75], [2.57, 9.92, 23.77], [4.48, 9.89, 24.98], [0.04, 6.58, 24.95], [2.97, 6.6, 25.02], [1.49, 9.91, 24.99], [4.09, 11.99, 25.02], [0.39, 11.11, 25.03], [4.08, 7.8, 25.08], [0.43, 8.69, 24.93], [2.59, 9.94, 26.19], [1.89, 13.21, 26.17], [2.04, 9.32, 48.43], [5.34, 9.31, 48.71], [5.17, 11.65, 46.85], [2.31, 11.47, 46.65], [2.04, 9.56, 44.4], [5.3, 9.32, 44.49], [5.17, 11.82, 42.43], [2.28, 11.55, 42.44], [2.17, 9.62, 40.37], [5.28, 9.34, 40.38], [5.17, 11.82, 38.32], [2.28, 11.55, 38.32], [2.17, 9.62, 36.26], [5.28, 9.34, 36.26], [5.17, 11.82, 34.2], [2.28, 11.55, 34.2], [2.11, 9.57, 32.2], [5.27, 9.28, 32.1], [5.18, 11.67, 29.95], [2.3, 11.44, 29.99], [2.32, 9.32, 28.11], [5.3, 9.36, 28.01], [2.04, 0.51, 48.43], [5.34, 0.5, 48.71], [5.17, 2.84, 46.85], [2.31, 2.66, 46.65], [2.04, 0.75, 44.4], [5.3, 0.51, 44.49], [5.17, 3.01, 42.43], [2.28, 2.74, 42.44], [2.17, 0.81, 40.37], [5.28, 0.54, 40.38], [5.17, 3.01, 38.32], [2.28, 2.74, 38.32], [2.17, 0.81, 36.26], [5.28, 0.54, 36.26], [5.17, 3.01, 34.2], [2.28, 2.74, 34.2], [2.12, 0.85, 32.17], [5.28, 0.51, 32.11], [5.12, 2.97, 30.06], [2.28, 2.81, 30.07], [2.04, 0.49, 28.16], [5.27, 0.46, 28.01], [2.04, 4.91, 48.43], [5.34, 4.91, 48.71], [5.17, 7.24, 46.85], [2.31, 7.07, 46.65], [2.04, 5.15, 44.4], [5.3, 4.92, 44.49], [5.17, 7.42, 42.43], [2.28, 7.14, 42.44], [2.17, 5.22, 40.37], [5.28, 4.94, 40.38], [5.17, 7.42, 38.32], [2.28, 7.14, 38.32], [2.17, 5.22, 36.26], [5.28, 4.94, 36.26], [5.17, 7.42, 34.2], [2.28, 7.14, 34.2], [2.13, 5.14, 32.17], [5.26, 4.93, 32.13], [5.13, 7.29, 30.04], [2.26, 6.99, 30.1], [2.1, 4.99, 28.13], [5.28, 4.82, 27.92]], "largest_force_eV_per_A": 0.066}, "run_times": ["structure search with the learned potential PET-MAD and D3 (210 atoms): 589 s on 16 vCPUs (AMD EPYC).", "r²SCAN+rVV10 potentials and edges of a bulk crystal in our DFT code, 2 runs (2 to 12 atoms): 3 to 5 s each on 16 vCPUs (AMD EPYC).", "HSE06 band edges of a bulk crystal in our DFT code, 2 runs (2 to 12 atoms): 5 to 9 s each on 16 vCPUs (AMD EPYC).", "r²SCAN+rVV10 relaxation of a slab in our DFT code, 3 runs (66 to 210 atoms): 86 to 1,201 s each on 16 vCPUs (AMD EPYC, Intel Xeon).", "r²SCAN+rVV10 single point of a slab in our DFT code, 3 runs (66 to 210 atoms): 49 to 239 s each on 16 vCPUs (AMD EPYC)."]}